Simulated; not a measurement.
{"formula": "YMg4Pd2", "space_group": "P4_2/mnm", "property": "plasma frequency and Fermi velocity", "method": {"name": "r²SCAN", "program": "The DFT code and BoltzTraP2 26.3.1", "known_error": "In our tests on 28 metals, its plasma frequencies missed the measured ones by 13% in the median and were mostly too high, most of all in the magnets Fe and FeSn, at 1.7 and 2.6 times the measured."}, "notes": ["BoltzTraP2 interpolated the bands from 3198 irreducible k-points. The sums over the Fermi surface are at 300 K, without spin–orbit coupling. The plasma frequency is Drude's, unscreened. All electrons are taken to have one mean free path λ, which isn't calculated. Correlations that make electrons heavier are left out."], "structure": {"cell": {"a": 7.992, "c": 4.473}, "sites": [["Y", "2a", 0, 0, 0], ["Mg", "8i", 0.1654, 0.5852, 0], ["Pd", "4f", 0.2641, 0.2641, 0]], "relaxed_in": "r²SCAN", "starting_structure": "a guess, made by putting other elements into a known structure and scaling its cell"}, "values": {"plasma_frequency_eV": 4.66, "rms_fermi_velocity_1e5_m_per_s": 5.87, "resistivity_times_mean_free_path_1e-16_ohm_m2": 14.3, "lowest_plasma_frequency_eV": 4.21, "highest_plasma_frequency_eV": 5.45, "resistivity_times_mean_free_path_along_best_axis_1e-16_ohm_m2": 11.0, "resistivity_times_mean_free_path_along_worst_axis_1e-16_ohm_m2": 16.8}, "ground_state": {"method": "r²SCAN", "program": "dft", "energy_above_hull_meV_per_atom": 46, "magnetic_order": "none"}, "notes_on_the_results": {"notes": ["The plasma frequency is 4.21 eV in the ab plane and 5.45 along c, with a root mean square of 4.66. On their own k-mesh, these sums have 0.49 states per eV and atom at the Fermi level.", "The resistivity times λ is 16.8 × 10⁻¹⁶ Ω m² in the ab plane and 11.0 along c, with a harmonic mean of 14.3."]}, "run_times": {"this_property": ["r²SCAN single point with band energies, 14 runs (14 atoms, 160 k-points): from 13 s (bands at 320 k-points) to 64 s (bands at 1,066 k-points) on 16 vCPUs, summing to 7.4 min.", "BoltzTraP2, band interpolation and Boltzmann transport, 5 runs (14 atoms, 9 bands): from 6 s (40 irreducible k-points) to 19 s (1,215 irreducible k-points) on 4 vCPUs (AMD EPYC), summing to 48 s.", "BoltzTraP2, band interpolation and Boltzmann transport (14 atoms, 9 bands, 3,198 irreducible k-points): 48 s on 32 vCPUs (Intel Xeon).", "Together these used 2.4 vCPU-hours."]}}